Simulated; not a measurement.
{"property": "ideal shear strength", "host": "P", "host_structure": "black-phosphorus-type", "load": "shear on (0 1 0) along [0 0 1]", "series": ["Ideal strengths of black-phosphorus-type P", "The ideal strength of black-phosphorus-type crystals in shear on (0 1 0) along [0 0 1]"], "definition": "The crystal's (0 1 0) planes, whose normal is z, are sheared evenly towards [0 0 1], which is x, with its atoms and the other five stresses relaxed. The ideal strength is the first peak of the true stress against the engineering strain, along a path that keeps the cell's periodicity and the symmetry that the load leaves. It is an upper bound for a crystal with no defects, and real ones usually fail far below it.", "method": "r²SCAN+rVV10, rev-vdW-DF2 and optB88-vdW each relaxed the crystal and followed its own path, in VASP 6.6.1 (a patched build), in a cell of 4 atoms with 1,296 k-points and Gaussian smearing of 0.1 eV. All values are from plane waves to 600 eV and the PAW dataset P_h. Stresses were corrected for the basis's Pulay stress. An optimiser of ours relaxed whatever the load's symmetry leaves free, until what was left should change the stress by about 1% or 0.02 GPa, though a point, even the peak, can be some 6% high where the crystal is about to give way. The highest point was then nudged, within that symmetry, and relaxed again more tightly. A fall of under 2% or 0.03 GPa isn't counted as a peak. The peak is the highest calculated point, so its strain can be off by half a step, and its stress can be about 2% low. The runs had no spin, and at the highest stress a start from parallel moments found no lower state. r²SCAN+rVV10's path was tested near its highest stress, and further back if it was unstable there. The test took the phonons by finite displacements (Phonopy), at the 8 wavevectors of a supercell of 32 atoms with 36 k-points, and long waves in every direction from the elastic constants under that stress. It misses instabilities at other wavevectors, and any that has healed by that strain. Wavevectors are in the conventional cell's reciprocal vectors. Gaps are those on the k-mesh. There is no spin–orbit coupling, zero-point motion or temperature.", "known_errors": "On the cases calculated so far, the main method missed its check against published measurements, most of them taken from abstracts or at second hand: a crystal's lowest limit in shear differed from the stress at an indenter's first pop-in by 38% (1.9 GPa) at the median of 22 crystals, and was the higher in 12, and the order was right in 83% of the pairs whose measurements differ by over 30%. In a sample of cases, a finer k-mesh with less smearing moved most peaks by under 1%, but several metals' by up to 7%. Where a curve pauses, the mesh can also decide whether that pause counts as the first peak, and so change the value severalfold. Single points in a second code, our DFT code, on the same structures gave most peak stresses within 2%, and all over 1 GPa within 6%. ", "peak_stress_GPa": {"r2SCAN+rVV10": 1.4, "rev-vdW-DF2": 1.59, "optB88-vdW": 1.26}, "agreement": "The methods span 0.33 GPa, or 23% of their mean size.", "strain_at_the_peak_percent": {"r2SCAN+rVV10": 22.8, "rev-vdW-DF2": 22.0, "optB88-vdW": 22.3}, "how_the_path_ends": {"r2SCAN+rVV10, rev-vdW-DF2 and optB88-vdW": "The stress passes through a smooth peak."}, "earlier_instability": "In r²SCAN+rVV10 the path becomes unstable at about 19.8% strain and 1.3 GPa, which is 93% of its highest stress, by a long elastic wave that runs along about (-0.1, 0, 1) in x, y and z and moves the atoms along (0, 1, 0). Beyond that the crystal would leave this path. It may fail there, or turn into a less symmetric form that carries more, which wasn't followed.", "peak_stress_over_modulus_under_this_load_r2SCAN+rVV10": 0.545, "unstrained_crystal": {"space_group": "Cmce (64)", "conventional_cell_to_which_the_indices_refer": {"r2SCAN+rVV10": {"a_ang": 3.3, "b_ang": 10.681, "c_ang": 4.464}, "rev-vdW-DF2": {"a_ang": 3.33, "b_ang": 10.51, "c_ang": 4.356}, "optB88-vdW": {"a_ang": 3.338, "b_ang": 10.724, "c_ang": 4.471}}, "modulus_under_this_load_from_the_elastic_constants_r2SCAN+rVV10_GPa": 2.6, "the_same_from_a_parabola_through_the_path's_first_three_points_r2SCAN+rVV10_GPa": 1.4, "structure_r2SCAN+rVV10": {"cell_ang": [[0.0, 1.65, -5.34], [0.0, 1.65, 5.34], [4.464, 0.0, 0.0]], "atoms_ang": ["P 0.380 1.650 -4.282", "P 2.612 1.650 -1.058", "P 1.852 1.650 1.058", "P 4.084 1.650 4.282"]}}, "path_r2SCAN+rVV10": {"columns": ["strain_percent", "stress_GPa", "energy_meV_per_atom", "volume_change_percent", "strain_along_z_percent", "the_P–P_bond_that_stretches_most_ang", "space_between_layers_ang", "gap_eV"], "rows": ["0.0 | 0.0 | 0.0 | 0.0 | 0.0 | 2.249 | 3.223 | 0.01", "1.4 | 0.03 | 0.0 | 0.0 | 0.0 | 2.249 | 3.223 | 0.01", "3.5 | 0.1 | 0.2 | 0.0 | 0.0 | 2.248 | 3.221 | 0.01", "7.0 | 0.27 | 1.0 | 0.3 | 0.1 | 2.248 | 3.227 | 0.09", "10.5 | 0.53 | 2.6 | 0.8 | 0.4 | 2.25 | 3.245 | 0.19", "14.0 | 0.86 | 5.6 | 1.6 | 0.9 | 2.251 | 3.274 | 0.31", "17.5 | 1.19 | 10.0 | 2.6 | 1.7 | 2.253 | 3.322 | 0.41", "21.0 | 1.37 | 15.5 | 4.1 | 3.1 | 2.254 | 3.396 | 0.34", "22.8 | 1.4 | 18.6 | 4.9 | 3.9 | 2.255 | 3.439 | 0.24", "24.5 | 1.37 | 21.5 | 5.7 | 4.6 | 2.255 | 3.482 | 0.13", "25.4 | 1.34 | 22.9 | 6.1 | 5.0 | 2.255 | 3.504 | 0.08", "26.2 | 1.3 | 24.4 | 6.6 | 5.5 | 2.255 | 3.528 | 0.0", "28.0 | 1.19 | 27.1 | 7.4 | 6.3 | 2.254 | 3.57 | 0.0"]}, "tests_of_stability_r2SCAN+rVV10": {"columns": ["strain_percent", "lowest_phonon", "stiffness_of_the_softest_long_wave_GPa"], "rows": ["14.0 | 0.95 THz at q = (0, 1, 0) | 6.6", "17.5 | 0.55 THz at q = (0, 1, 0) | 2.4", "21.0 | 0.45i THz at q = (0, 1, 0) | -1.3"]}, "path_rev-vdW-DF2_strain_percent_and_stress_GPa": "0.0 0.0; 1.4 0.08; 3.5 0.19; 7.0 0.4; 10.5 0.71; 14.0 1.07; 17.5 1.41; 21.0 1.58; 22.0 1.59; 22.8 1.58; 23.6 1.55; 24.5 1.51", "path_optB88-vdW_strain_percent_and_stress_GPa": "0.0 0.0; 1.4 0.04; 3.5 0.1; 7.0 0.26; 10.5 0.51; 14.0 0.81; 17.5 1.09; 21.0 1.25; 22.3 1.26; 24.5 1.22; 28.0 1.05", "at_the_highest_stress_r2SCAN+rVV10": {"space_group": "C2/m (12)", "stresses_xx_yy_zz_yz_xz_xy_GPa_tension_positive": [0.01, 0.0, -0.01, 0.0, 1.4, 0.0], "bonds_in_the_cell_with_their_lengths_unstrained_and_here_ang": ["4 P–P: 2.21 to 2.21", "1 P–P: 2.25 to 2.25", "1 P–P: 2.25 to 2.24"], "structure": {"cell_ang": [[-1.22, 1.644, -5.546], [1.22, 1.644, 5.546], [4.527, 0.0, 0.0]], "atoms_ang": ["P -0.811 1.644 -4.495", "P 2.643 1.644 -1.053", "P 1.884 1.644 1.053", "P 5.338 1.644 4.495"]}}, "run_times": ["r²SCAN+rVV10 relaxation of the crystal, in VASP (4 atoms): 580 s on 16 vCPUs (AMD EPYC).", "r²SCAN+rVV10 relaxations along the path, in VASP, 2 runs (4 atoms): 789 to 1,205 s each on 16 vCPUs (Intel Xeon).", "r²SCAN+rVV10 single point at the peak, and a trial of moments, in VASP (4 atoms): 337 s on 16 vCPUs (Intel Xeon).", "r²SCAN+rVV10 phonons and stiffness of the unstrained crystal, in VASP (32 atoms): 1,477 s on 32 vCPUs (AMD EPYC).", "r²SCAN+rVV10 phonons and stiffness of the strained crystal, in VASP, 3 runs (32 atoms): 1,468 to 2,053 s each on 32 vCPUs (AMD EPYC).", "rev-vdW-DF2 relaxation of the crystal, in VASP (4 atoms): 295 s on 16 vCPUs (AMD EPYC).", "rev-vdW-DF2 relaxations along the path, in VASP (4 atoms): 1,147 s on 16 vCPUs (AMD EPYC).", "optB88-vdW relaxation of the crystal, in VASP (4 atoms): 227 s on 16 vCPUs (AMD EPYC).", "optB88-vdW relaxations along the path, in VASP (4 atoms): 1,118 s on 16 vCPUs (AMD EPYC)."]}